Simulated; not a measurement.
{"material": "TiNi2Cu", "structure_type": "space group Pmmn", "space_group": "Pmmn (59)", "method": "Plane-wave PAW DFT, on a perfect, fully ordered crystal. r²SCAN, PBEsol and RPBE each relaxed it at 0 K within its space group, and searched its primitive cell for a lower electronic or magnetic state. Each keeps its own lattice. The main method is r²SCAN, whose lattice and moments any further method takes, with no such search. Spin–orbit coupling is left out unless it's named. The values are thermal means at 295 K over the interpolated bands' Fermi surface, of both spins. ρλ is the resistivity times the mean free path if every state has the same path, and at equal specularity and reflection a lower one usually means that walls and grain boundaries cost less. Its mean is that of the mean conductivity. The ballistic conductance is per area of the named plane. Sheets are counted in the double-zone scheme where the space group sticks bands together. A separate HSE06 run did search for a lower state, and the doubts give its result. These values have no lab check of their own.", "conventional_cell_by_method": {"r²SCAN": {"a_A": 4.19, "b_A": 5.1359, "c_A": 4.3838}, "PBEsol": {"a_A": 4.1719, "b_A": 5.1103, "c_A": 4.3721}, "RPBE": {"a_A": 4.2766, "b_A": 5.2425, "c_A": 4.4749}}, "primitive_cell_in_r²SCAN": {"vectors_A": [[4.19, 0.0, 0.0], [0.0, 5.1359, 0.0], [0.0, 0.0, 4.3838]], "fractional_sites": [["Ti", 0.0, 0.0, 0.1688], ["Ti", 0.5, 0.5, 0.8312], ["Ni", 0.0, 0.7512, 0.6731], ["Ni", 0.0, 0.2488, 0.6731], ["Ni", 0.5, 0.2512, 0.3269], ["Ni", 0.5, 0.7488, 0.3269], ["Cu", 0.0, 0.5, 0.1914], ["Cu", 0.5, 0.0, 0.8086]]}, "by_method": {"r²SCAN": {"rho_lambda_1e-16_ohm_m2": {"along a": 9.04, "along b": 10.1, "along c": 22.1, "mean": 11.8}, "ballistic_conductance_1e15_S_m2": {"(001)": 0.438, "(100)": 0.779, "(010)": 0.737, "(110)": 0.711, "(101)": 0.629, "(011)": 0.558, "(111)": 0.632, "mean over all planes": 0.637}, "area_of_both_spins_per_A2": 26.0, "mean_speed_1e5_m_s": 4.28, "states_per_eV_and_atom": 0.503}, "PBEsol": {"rho_lambda_1e-16_ohm_m2": {"along a": 8.91, "along b": 9.88, "along c": 22.2, "mean": 11.6}, "ballistic_conductance_1e15_S_m2": {"(001)": 0.435, "(100)": 0.79, "(010)": 0.75, "(110)": 0.722, "(101)": 0.637, "(011)": 0.566, "(111)": 0.641, "mean over all planes": 0.646}, "area_of_both_spins_per_A2": 26.3, "mean_speed_1e5_m_s": 4.06, "states_per_eV_and_atom": 0.535}, "RPBE": {"rho_lambda_1e-16_ohm_m2": {"along a": 9.15, "along b": 10.4, "along c": 21.6, "mean": 11.9}, "ballistic_conductance_1e15_S_m2": {"(001)": 0.44, "(100)": 0.768, "(010)": 0.722, "(110)": 0.702, "(101)": 0.624, "(011)": 0.551, "(111)": 0.626, "mean over all planes": 0.63}, "area_of_both_spins_per_A2": 25.7, "mean_speed_1e5_m_s": 3.96, "states_per_eV_and_atom": 0.575}, "r²SCAN with spin–orbit coupling": {"rho_lambda_1e-16_ohm_m2": {"along a": 9.05, "along b": 10.2, "along c": 22.1, "mean": 11.8}, "ballistic_conductance_1e15_S_m2": {"(001)": 0.438, "(100)": 0.776, "(010)": 0.73, "(110)": 0.71, "(101)": 0.626, "(011)": 0.555, "(111)": 0.63, "mean over all planes": 0.635}, "area_of_both_spins_per_A2": 25.9, "mean_speed_1e5_m_s": 4.25, "states_per_eV_and_atom": 0.504}, "LAK": {"rho_lambda_1e-16_ohm_m2": {"along a": 9.09, "along b": 10.3, "along c": 22.0, "mean": 11.9}, "ballistic_conductance_1e15_S_m2": {"(001)": 0.44, "(100)": 0.774, "(010)": 0.725, "(110)": 0.703, "(101)": 0.625, "(011)": 0.551, "(111)": 0.625, "mean over all planes": 0.631}, "area_of_both_spins_per_A2": 25.7, "mean_speed_1e5_m_s": 4.23, "states_per_eV_and_atom": 0.505}, "TASK": {"rho_lambda_1e-16_ohm_m2": {"along a": 9.12, "along b": 10.0, "along c": 22.2, "mean": 11.8}, "ballistic_conductance_1e15_S_m2": {"(001)": 0.438, "(100)": 0.774, "(010)": 0.739, "(110)": 0.709, "(101)": 0.626, "(011)": 0.558, "(111)": 0.629, "mean over all planes": 0.636}, "area_of_both_spins_per_A2": 25.9, "mean_speed_1e5_m_s": 4.58, "states_per_eV_and_atom": 0.463}, "HSE06": {"rho_lambda_1e-16_ohm_m2": {"along a": 9.58, "along b": 9.58, "along c": 23.4, "mean": 11.9}, "ballistic_conductance_1e15_S_m2": {"(001)": 0.423, "(100)": 0.747, "(010)": 0.753, "(110)": 0.704, "(101)": 0.604, "(011)": 0.559, "(111)": 0.619, "mean over all planes": 0.629}, "area_of_both_spins_per_A2": 25.6, "mean_speed_1e5_m_s": 5.84, "states_per_eV_and_atom": 0.346}}, "mean_rho_lambda": {"range_across_methods_as_percent_of_their_mean": 2.7, "over_copper's_in_the_same_functional": {"r²SCAN": 1.79, "PBEsol": 1.78, "RPBE": 1.72, "r²SCAN with spin–orbit coupling": 1.79, "LAK": 1.8, "TASK": 1.79, "HSE06": 1.81}}, "sheets_in_r²SCAN_at_0_K_with_at_least_1_percent_of_the_area": [{"copies": 1, "form": "open", "percent_of_the_area": 83.0, "mean_speed_1e5_m_s": 4.11}, {"copies": 2, "form": "closed, around electrons", "percent_of_the_area": 11.0, "mean_speed_1e5_m_s": 4.44}, {"copies": 2, "form": "closed, around holes", "percent_of_the_area": 6.3, "mean_speed_1e5_m_s": 6.37}], "percent_of_the_projected_states_within_0.1_eV_of_the_Fermi_level_in_r²SCAN": {"Ti s": 2, "Ti p": 1, "Ti d": 36, "Ni s": 6, "Ni p": 6, "Ni d": 35, "Cu s": 3, "Cu p": 3, "Cu d": 7}, "notes_on_the_results": {"doubts": ["In HSE06 the program warned of a possible lower state, with a gap or unpaired spins, though true metals can get that warning too. A search of the primitive cell found none."]}, "run_times": ["r²SCAN relaxation of the crystal, with a search for lower electronic states, in the DFT code (8 atoms): 247 s on 32 vCPUs (Intel Xeon).", "PBEsol relaxation of the crystal, with a search for lower electronic states, in the DFT code (8 atoms): 152 s on 32 vCPUs (AMD EPYC 9755).", "RPBE relaxation of the crystal, with a search for lower electronic states, in the DFT code (8 atoms): 174 s on 32 vCPUs (Intel Xeon).", "r²SCAN Fermi surface, in the DFT code (8 atoms): 38 s on 16 vCPUs (Intel Xeon).", "PBEsol Fermi surface, in the DFT code (8 atoms): 56 s on 16 vCPUs (Intel Xeon).", "RPBE Fermi surface, in the DFT code (8 atoms): 19 s on 16 vCPUs (AMD EPYC).", "r²SCAN with spin–orbit coupling Fermi surface, in the DFT code (8 atoms): 92 s on 16 vCPUs (Intel Xeon).", "LAK Fermi surface, in the DFT code (8 atoms): 29 s on 16 vCPUs (Intel Xeon).", "TASK Fermi surface, in the DFT code (8 atoms): 23 s on 16 vCPUs (AMD EPYC).", "HSE06 Fermi surface, in the DFT code (8 atoms): 450 s on 16 vCPUs (Intel Xeon Platinum 8488C).", "HSE06 Fermi surface after a search for lower electronic states, in the DFT code (8 atoms): 296 s on 16 vCPUs (AMD EPYC)."]}